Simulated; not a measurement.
{"subject": "a clean grain boundary", "material": "RuAl (CsCl type)", "boundary": "Σ5 (210)[001] symmetric tilt boundary", "method": "Plane-wave PAW DFT in our DFT code, at 0 K, without vibrations or spin–orbit coupling. The cell is a periodic bicrystal of 68 atoms, with two equivalent boundaries about 12 Å apart. r²SCAN relaxed its atoms (to 0.01 eV/Å, from a shaken start in place of the program's test for saddles) and its third vector, with the other two held at r²SCAN's bulk lattice. The boundary's energy is the bicrystal's excess over the perfect crystal, on the same k-points in the plane. The work of separation is the energy to part one boundary into two faces in the same repeat, so it has no plastic work and no larger reconstruction. The faces are as the cut leaves them, and may keep part of the boundary. r²SCAN relaxed the faces on a coarser mesh, and their energy is on the bicrystal's. The values in PBEsol and RPBE are single points on r²SCAN's structures, scaled evenly to each method's own bulk volume. The bicrystal's mesh has 88 k-points, a Gaussian smearing of 0.15 eV is extrapolated to none, and the smooth cutoff's middle is 450 eV in r²SCAN, 450 eV in PBEsol and 450 eV in RPBE. The search for lower electronic states was on for these energies.", "search": "Potentials only proposed the structures. 1,671 trials, many with annealing, varied the grains' slide and the boundary's number of atoms, in repeats of up to 5 coincidence cells, at the crystal's own composition. Most ran on the learned potential NEP89, and the learned potential PET-MAD ranked the best. The first two searches, which were independent, ended on the same energy. r²SCAN relaxed 4 candidates, and this is the lowest that ended soundly, or the simplest within 0.003 J/m² plus 0.7% of it. The cut is the weakest that the potential found among 59 flat and wavy ones, with the two weakest compared in r²SCAN.", "lab_check": "Our energies of conducting compounds' boundaries have no lab check, as we found no usable measurement.", "our_tests": "These are of samples from all our crystals. Of 62 boundaries searched again, about three times as long and from other seeds, 4 fell by 3 to 5% in energy and no other by over 1%. In 30, grains 1.7 times as thick changed the energy by 1.3% on average (at most 6.5%), and the excess volume by 0.03 Å (10% of its mean). Relaxing 13 again, with no symmetry and the program's own tolerances and test for saddles, left 12 within 0.5%, while one grain of the other transformed. On six, VASP's r²SCAN was within 3% of our DFT code's in the work of separation, and in the energy within 4%, or 0.003 J/m² for a twin of 0.02.", "doubts": ["Its work of separation is an upper bound, as a larger repeat or a further search may find a weaker cut."], "geometry": {"relation": "The upper grain is the lower one turned by 180° about the boundary's normal.", "disorientation_deg": 36.9, "lower_grain's_directions": {"x": "[001]", "y": "[1-20]"}, "r²SCAN_lattice_constants_A": [2.983, 2.983, 2.983], "in_series": ["symmetric tilt about [001], at 53.1° (the tilt angle, which is 0° on (100))", "symmetric tilt about [11-2], at 101.5° (the tilt angle, which is 0° on (1-10))", "the misorientation of the (310) twin, on other planes through [001], at 45.0° (the plane's inclination to (310))"]}, "boundary_energy_J_m2": {"r²SCAN": 1.198, "PBEsol": 1.248, "RPBE": 1.104}, "work_of_separation_J_m2": {"r²SCAN": 3.83, "PBEsol": 3.96, "RPBE": 3.23}, "agreement": "The methods agree on the sign of the boundary's energy, and span 12% of r²SCAN's value. The methods agree on the sign of the work of separation, and span 19% of r²SCAN's value.", "r²SCAN_form": {"about": "A bond joins unlike atoms within 3.23 Å, so any between like atoms go uncounted. An atom is disturbed if its nearest shells, of twelve or more atoms, lie, as a root mean square, over a tenth of the shortest bond from their places in either grain. A hole's radius is the distance from its middle to the nearest nucleus. Counts are for one boundary.", "excess_volume_A3_per_A2": 0.22, "repeat_in_coincidence_cells": 2, "repeat's_area_A2": 39.8, "the_boundary's_plane_is": "no mirror or glide plane", "disturbed_atoms_per_nm2": 40.2, "net_bonds_missing_per_nm2": 15.1, "bonds_cut_in_separation_per_nm2": 32.7, "shortest_distances_A": {"bicrystal": {"Al–Al": 2.62, "Al–Ru": 2.42, "Ru–Ru": 2.56}, "bulk": {"Al–Al": 2.98, "Al–Ru": 2.58, "Ru–Ru": 2.98}}, "roomiest_hole's_radius_A": {"bicrystal": 2.08, "bulk": 1.67}}, "r²SCAN_sites": {"about": "The 12 most disturbed of the boundary's unlike sites, and then the bulk's.", "columns": ["element", "height_over_the_boundary_A", "in_each_repeat", "bonds", "shortest_bond_A", "mean_bond_A", "voronoi_volume_A3"], "rows": [["Ru", -0.77, 1, 4, 2.43, 2.78, 15.0], ["Al", 0.24, 1, 7, 2.46, 2.54, 13.2], ["Al", 0.32, 1, 6, 2.42, 2.45, 12.8], ["Al", 1.63, 1, 6, 2.45, 2.54, 13.9], ["Ru", 0.53, 1, 8, 2.5, 2.67, 14.5], ["Ru", 0.19, 1, 10, 2.55, 2.76, 14.9], ["Ru", -1.61, 1, 6, 2.46, 2.55, 13.2], ["Al", 1.63, 1, 7, 2.43, 2.52, 13.3], ["Al", -0.97, 1, 6, 2.47, 2.59, 14.3], ["Ru", -2.75, 1, 6, 2.59, 2.62, 13.6], ["Al", -1.87, 1, 9, 2.59, 2.7, 14.4], ["Ru", 1.98, 1, 8, 2.47, 2.57, 13.8], ["Ru", "bulk", null, 8, 2.58, 2.58, 13.3], ["Al", "bulk", null, 8, 2.58, 2.58, 13.3]]}, "r²SCAN_other_forms": [{"repeat_in_coincidence_cells": 4, "boundary_energy_J_m2": 1.258, "excess_volume_A3_per_A2": 0.23}, {"repeat_in_coincidence_cells": 2, "boundary_energy_J_m2": 1.364, "excess_volume_A3_per_A2": 0.2}], "r²SCAN_structure": {"about": "The relaxed bicrystal, in Cartesian Å. One boundary lies at z = 11.56, and the other at about 0.", "cell": [[2.983, 0.0, 0.0], [0.0, 13.341, 0.0], [0.0, 0.0, 23.119]], "atoms": ["Ru 0.00 10.87 0.19", "Al 1.49 8.79 0.24", "Al 1.49 2.02 0.32", "Ru 0.00 4.01 0.53", "Al 1.49 5.81 1.63", "Al 1.49 12.46 1.63", "Ru 0.00 7.89 1.98", "Ru 0.00 1.17 2.05", "Al 1.49 3.22 2.71", "Al 1.49 9.86 2.74", "Ru 0.00 11.80 3.46", "Ru 0.00 5.17 3.47", "Al 1.49 7.20 4.06", "Al 1.49 0.49 4.09", "Ru 0.00 2.49 4.71", "Ru 0.00 9.17 4.73", "Al 1.49 4.46 5.45", "Al 1.49 11.11 5.52", "Ru 0.00 6.51 6.05", "Ru 0.00 13.13 6.08", "Al 1.49 1.82 6.70", "Al 1.49 8.49 6.70", "Ru 0.00 3.80 7.44", "Ru 0.00 10.40 7.55", "Al 1.49 5.82 7.97", "Al 1.49 12.48 8.04", "Ru 0.00 1.17 8.73", "Ru 0.00 7.79 8.81", "Al 1.49 3.08 9.46", "Al 1.49 9.71 9.69", "Ru 0.00 5.18 9.95", "Ru 0.00 11.84 10.05", "Al 1.49 0.55 10.59", "Ru 1.49 7.15 10.78", "Ru 0.00 2.47 11.75", "Al 1.49 4.55 11.80", "Al 1.49 11.32 11.88", "Ru 0.00 9.33 12.09", "Al 1.49 7.54 13.19", "Al 1.49 0.88 13.19", "Ru 0.00 5.46 13.54", "Ru 0.00 12.17 13.61", "Al 1.49 10.12 14.27", "Al 1.49 3.48 14.30", "Ru 0.00 1.54 15.02", "Ru 0.00 8.17 15.03", "Al 1.49 6.14 15.62", "Al 1.49 12.85 15.65", "Ru 0.00 10.85 16.27", "Ru 0.00 4.17 16.28", "Al 1.49 8.88 17.01", "Al 1.49 2.23 17.08", "Ru 0.00 6.83 17.61", "Ru 0.00 0.21 17.64", "Al 1.49 11.52 18.26", "Al 1.49 4.85 18.26", "Ru 0.00 9.54 19.00", "Ru 0.00 2.94 19.11", "Al 1.49 7.52 19.53", "Al 1.49 0.86 19.60", "Ru 0.00 12.17 20.28", "Ru 0.00 5.55 20.37", "Al 1.49 10.26 21.02", "Al 1.49 3.63 21.25", "Ru 0.00 8.16 21.51", "Ru 0.00 1.50 21.61", "Al 1.49 12.79 22.15", "Ru 1.49 6.19 22.34"]}, "notes_on_the_results": {"doubts": ["In r²SCAN the cleaved cell is spin-polarised."]}, "run_times": ["search for the boundary's low forms, on the learned potential NEP89 (in LAMMPS) and the learned potential PET-MAD, 2 runs: 747 to 921 s each on 16 vCPUs (AMD EPYC).", "r²SCAN relaxation of the bulk, in our DFT code (2 atoms): 21 s on 16 vCPUs (AMD EPYC).", "r²SCAN relaxation of one form of the boundary, with single points of it and of the perfect crystal, in our DFT code, 3 runs (36 to 84 atoms): 58 to 155 s each on 16 vCPUs (AMD EPYC).", "r²SCAN relaxation of one form of the boundary, with single points of it and of the perfect crystal, in our DFT code (152 atoms): 194 s on 32 vCPUs (AMD EPYC).", "choice of the supercell (204 atoms): 1 s on 16 vCPUs (AMD EPYC).", "r²SCAN relaxation of the boundary's supercell, in our DFT code, 2 runs (204 atoms): 87 to 95 s each on 16 vCPUs (AMD EPYC).", "search for the weakest cut, on the learned potential PET-MAD (68 atoms): 33 s on 16 vCPUs (AMD EPYC).", "r²SCAN relaxation and single point of the cleaved cell, in our DFT code, 2 runs (68 atoms): 1,122 to 1,382 s each on 16 vCPUs (AMD EPYC).", "r²SCAN single points of the bicrystal and the perfect crystal, in our DFT code, 2 runs (68 to 84 atoms): 201 to 541 s each on 16 vCPUs (AMD EPYC).", "PBEsol relaxation of the bulk, in our DFT code (2 atoms): 11 s on 16 vCPUs (AMD EPYC).", "PBEsol single points of the bicrystal and the perfect crystal, in our DFT code (68 atoms): 90 s on 16 vCPUs (AMD EPYC).", "PBEsol single point of the cleaved cell, in our DFT code (68 atoms): 117 s on 16 vCPUs (AMD EPYC).", "RPBE relaxation of the bulk, in our DFT code (2 atoms): 16 s on 16 vCPUs (AMD EPYC).", "RPBE single points of the bicrystal and the perfect crystal, in our DFT code (68 atoms): 101 s on 16 vCPUs (AMD EPYC).", "RPBE single point of the cleaved cell, in our DFT code (68 atoms): 165 s on 16 vCPUs (AMD EPYC).", "r²SCAN single points of the bicrystal and the perfect crystal, in our DFT code (152 atoms): 1,361 s on 32 vCPUs (AMD EPYC)."]}